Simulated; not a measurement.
{"material": "Fm-3m ScSe(100) on P-1 HfZrO₄(101) [baddeleyite (-101)]", "family": "metals on semiconductors and insulators", "design": {"substrate": "HfZrO4", "film": "ScSe", "fit": 1}, "method": "One abrupt interface between two stoichiometric slabs in vacuum, at 0 K, with the film strained to the substrate. Indices are on the axes of each space group's standard setting. Each crystal was relaxed beforehand in r²SCAN+rVV10 in VASP. The learned potential PET-MAD ranked its faces and endings, and with D3 chose the arrangement, and but for magnetic metals and some other magnets set the film's thinning and inner displacements and each slab's far face, which DFT holds as they are. r²SCAN+rVV10 in our DFT code (PAW, 480 eV, dipole correction) relaxed up to 6 Å on each side of the interface, and the same atoms of each slab alone, for up to three pairs of endings. The values are those of the pair with the highest work of separation less the cost of its two cuts, which is the potential's less what the bare slabs gain in DFT. Band edges are those of the unstrained bulk crystals in HSE06, plus any spin–orbit shift from r²SCAN in VASP, lined up by the atoms' potentials in each slab's middle, and followed to the interface along any field there.", "check_against_measurements": {"summary": "The barriers were compared with published measurements on 249 pairs, whatever face was measured and with a pair's two barriers related by its measured gap, and were 0.45 eV off for electrons and 0.53 for holes (root mean square), with the largest misses on wide gaps. Their differences between two substrates under one metal beat predicting none, though for electrons only narrowly without the gaps of over 5 eV, but those between two metals on one substrate didn't: they were 0.44 eV off against 0.38, though 70% of those measured at 0.2 eV or more had the right sign. The works were compared with those of 62 pairs, mostly from liquid drops on ceramics or glass and then raised by 28% (the median by which the solid metals' calculated surface energies exceed their liquids' measured surface tensions), and were 0.76 J/m² too high on average, most of all on nitrides, SiC and diamond, and their differences were worse than predicting none (1.04 against 0.54 J/m²). The dipole is unchecked. Where two metals' barriers were calculated to differ by 0.65 eV or more, the measured difference was typically a third of that, so a ranking of metals is the calculation's, and may not hold in real contacts. The 25 electron barriers that were calculated at 0.6 eV or less, with 1.5 eV or more for holes, were 0.5 eV too low on average. About a fifth of the library was added after this comparison: most of its magnets, ordered alloys and semimetals, every crystal of over 24 atoms, and those with Pr, Nd or a noble gas. Eleven electron barriers with those metals, seven of them Cr's, were then 0.77 eV off, or 0.43 without Cr on BN, which was 2.2 eV too low. Three more were stopped unfinished.", "properties": {"electron barrier": {"bar": "missed, with an error in a change of substrate of 0.63 eV, against a bar of 0.40 and 1.31 for predicting no change", "least_change_taken_as_resolved": "0.65 eV"}, "hole barrier": {"bar": "missed, with an error in a change of substrate of 0.80 eV, against a bar of 0.40 and 1.71 for predicting no change", "least_change_taken_as_resolved": "0.8 eV"}}, "failed": {"a barrier's change between two metals on one substrate": "an error of 0.44 eV, against a bar of 0.40 and 0.38 for predicting no change", "work of separation": "an error in a change of 1.04 J/m², against a bar of 0.45 and 0.54 for predicting no change"}}, "known_limit": "Against measurements of liquid metals on crystals with a gap, this method's works of separation did worse than predicting no change. They are those of ideal, clean faces, and can be many times the measured ones, above all on diamond, SiC and nitrides.", "warnings": ["Under this face, HfZrO₄'s ordered cell has planes with unlike shares of Hf and Zr, where a random alloy's are alike. So its bare levels and the values belong to this ordering and ending, and needn't be the alloy's.", "HfZrO₄ is a small ordered cell, which stands for a crystal whose mixed atoms are usually disordered. Its gap and band edges may differ from a random one's by a few tenths of an eV.", "Nothing tests how far the two crystals would react in time, or whether this interface could be grown. Other faces, endings or oxygen contents can give very different values."], "caution": "Some of these results are doubtful; see the notes after them.", "substrate": {"formula": "HfZrO4", "space_group": "P-1", "lattice_lengths_A": [5.118, 5.194, 5.295], "face": "(101)", "cells_in_the_ending": 1, "outer_planes_before_relaxing": "O, HfO at 0.7 Å, HfO at 1.1 Å, O₂ at 1.9 Å (the cut goes through a plane of O₂, and leaves it partly filled, with O)", "on_the_relaxed_bare_face": "each element's outermost atom lies at a depth of 0.0 Å for O, 1.0 Å for Hf and 2.6 Å for Zr", "hse06_gap_eV": 5.37, "r2scan_rvv10_gap_without_spin_orbit_coupling_eV": 4.29, "spin_orbit_coupling_included": true, "bare_ionisation_energy_eV": 7.6, "bare_electron_affinity_eV": 2.23}, "film": {"formula": "ScSe", "space_group": "Fm-3m", "lattice_lengths_A": [5.454, 5.454, 5.454], "face": "(100)", "cells_in_the_ending": 1, "outer_planes_before_relaxing": "ScSe, ScSe at 2.7 Å", "on_the_relaxed_bare_face": "each element's outermost atom lies at a depth of 0.0 Å for Se and 0.5 Å for Sc", "note": "The lattice lengths are the unstrained crystal's, and the bare levels the strained film's.", "bare_work_function_eV": 3.11}, "fit": "7 cells of ScSe(100) on 3 of HfZrO₄(101), with [013] along [1-1-1], in 105.0 Å² and 250 atoms; the film is strained by +3.9% and −2.9% in the plane and +0.2% along its normal", "values": {"electron_barrier_eV": 0.43, "hole_barrier_eV": 4.94, "work_of_separation_J_per_m2": 0.99, "shortest_distance_across_A": 2.01, "interface_dipole_eV": 0.45}, "standard_errors": {"electron_barrier_eV": 0.2, "hole_barrier_eV": 0.2, "interface_dipole_eV": 0.2}, "definitions": {"electron_barrier_eV": "The substrate's conduction edge less the Fermi level.", "hole_barrier_eV": "The Fermi level less the substrate's valence edge.", "work_of_separation_J_per_m2": "The energy to part the interface into two relaxed slabs, with the film still strained.", "shortest_distance_across_A": "The shortest distance between an atom of the substrate and one of the film.", "interface_dipole_eV": "How far joining raises the film's levels against the substrate's, from where a common vacuum level puts them.", "standard_errors": "Rough allowances for tied endings, a field in a slab, charge in r²SCAN's bands or a semimetal's gap on the k-mesh. They aren't statistical, and leave out the method's own error."}, "search": ["the learned potential PET-MAD, with D3's dispersion, relaxed 32 placings of 2 pairs of endings, and has a work of separation of 1.25 J/m² for this one", "HfZrO₄ ends, before relaxing and in one cell of its face, in O, HfO at 0.7 Å, HfO at 1.1 Å, O₂ at 1.9 Å (the cut goes through a plane of O₂, and leaves it partly filled, with O)", "ScSe ends, before relaxing and in one cell of its face, in ScSe, ScSe at 2.7 Å", "HfZrO₄'s indices are on its ordered cell's axes, and its (101) is the (-101) face of its parent baddeleyite"], "other_endings": ["in the same DFT with HfZrO₄ ending in O, ZrO at 0.7 Å, ZrO at 1.1 Å, O₂ at 1.9 Å (the cut goes through a plane of O₂, and leaves it partly filled, with O), which ranks 0.03 J/m² behind: electron barrier 1.21 eV, hole barrier 4.16 eV, dipole −0.20 eV and work of separation 0.95 J/m², with a bare ionisation energy of 7.47 eV for HfZrO₄ and Sc–O nearest across (its joined cell's furthest atom, of O, moved 2.63 Å; less sure, for a rearranged joined cell and the start of a reaction or of mixing)"], "bonding": "shortest distance across 2.01 Å (Sc–O, the film's atom first); contacts within 1.17 times their covalent radii and 0.7 Å of both atoms' shortest: Sc–O 6.7 per nm² at 2.01–2.70 Å, Se–Hf 4.8 per nm² at 2.62–3.26 Å, Sc–Hf 1.0 per nm² at 3.24 Å", "structure": {"cell_A": [[5.195, 6.738, 0.0], [-10.386, 6.738, 0.0], [0.0, 0.0, 46.08]], "symbols": "O Zr O O Zr O O Hf O O Hf O O Zr O O Zr O O Hf O O Hf O O Zr O O Zr O O Hf O O Hf O O Zr O O Zr O O Hf O O Hf O O Zr O O Zr O O Hf O O Hf O O Zr O O Zr O O Hf O O Hf O O Zr O O Zr O O Hf O O Hf O O Zr O O Zr O O Hf O O Hf O O Zr O O Zr O O Hf O O Hf O O Zr O O Zr O O Hf O O Hf O O Zr O O Zr O O Hf O O Hf O O Zr O O Zr O O Hf O O Hf O O Zr O O Zr O O Hf O O Hf O O Zr O O Zr O O Hf O O Hf O O Zr O O Zr O O Hf O O Hf O Sc Se Sc Se Sc Se Sc Se Sc Se Sc Se Sc Se Sc Se Sc Se Sc Se Sc Se Sc Se Sc Se Sc Se Sc Se Sc Se Sc Se Sc Se Sc Se Sc Se Sc Se Sc Se Sc Se Sc Se Sc Se Sc Se Sc Se Sc Se Sc Se Sc Se Sc Se Sc Se Sc Se Sc Se Sc Se", "substrate_atoms": 180, "positions_from_the_learned_potential_A": [[-0.34, 7.59, 6.64], [-5.31, 5.8, 7.58], [-1.17, 10.57, 7.56], [-3.9, 10.93, 7.78], [-5.04, 9.06, 7.96], [-4.18, 7.08, 8.63], [-6.83, 6.02, 8.82], [-2.38, 10.78, 9.26], [-1.28, 8.78, 9.47], [-3.78, 9.25, 9.8], [-2.75, 7.31, 10.01], [-3.41, 12.08, 10.54], [-6.02, 4.21, 10.73], [-0.17, 9.06, 11.39], [-1.21, 7.06, 11.54], [-3.87, 7.52, 11.79], [-4.92, 12.26, 11.9], [-4.28, 10.33, 12.57], [-1.69, 9.22, 12.76], [-2.34, 7.27, 13.37], [-6.5, 5.29, 13.52], [-3.8, 12.51, 13.78], [-2.76, 10.53, 13.92], [-3.41, 8.58, 14.54], [-0.83, 7.47, 14.73], [-5.37, 5.52, 15.37], [-1.23, 10.28, 15.51], [-3.88, 10.75, 15.75], [-4.93, 8.77, 15.89], [-4.29, 6.83, 16.54], [-6.9, 5.72, 16.73], [-2.35, 10.5, 17.34], [-1.32, 8.52, 17.49], [-3.81, 9.01, 17.74], [-2.78, 7.02, 17.89], [-3.43, 11.81, 18.5], [-6.03, 3.96, 18.69], [-0.19, 8.75, 19.34], [-1.25, 6.77, 19.48], [-3.89, 7.25, 19.72], [-4.95, 12.01, 19.86], [-4.3, 10.06, 20.51], [-1.71, 8.95, 20.7], [-2.41, 7.0, 21.26], [-6.52, 5.05, 21.46], [-3.83, 12.25, 21.72], [-2.79, 10.28, 21.81], [-3.52, 8.36, 22.39], [-1.31, 7.06, 23.18], [-5.39, 5.24, 23.26], [-1.25, 10.07, 23.4], [-3.84, 10.53, 23.71], [-5.0, 8.51, 23.77], [-9.33, 6.59, 24.42], [-6.61, 5.37, 24.99], [-2.44, 10.27, 25.23], [-1.28, 8.55, 25.44], [-3.8, 8.7, 25.53], [-2.44, 6.93, 25.15], [-3.51, 11.61, 26.4], [-5.54, 7.59, 6.64], [-5.31, 12.54, 7.58], [-6.37, 10.57, 7.56], [1.3, 4.19, 7.78], [0.15, 2.32, 7.96], [-9.37, 7.08, 8.63], [3.56, 6.02, 8.82], [2.81, 4.04, 9.26], [-6.47, 8.78, 9.47], [1.41, 2.52, 9.8], [-7.94, 7.31, 10.01], [1.79, 5.34, 10.54], [-6.02, 10.95, 10.73], [-5.36, 9.06, 11.39], [-6.4, 7.06, 11.54], [-9.06, 7.52, 11.79], [0.27, 5.52, 11.9], [0.92, 3.59, 12.57], [-6.88, 9.22, 12.76], [-7.53, 7.27, 13.37], [3.89, 5.29, 13.52], [1.4, 5.77, 13.78], [2.43, 3.79, 13.92], [-8.61, 8.58, 14.54], [-6.02, 7.47, 14.73], [-5.37, 12.26, 15.37], [-6.43, 10.28, 15.51], [1.31, 4.02, 15.75], [0.26, 2.03, 15.89], [-9.48, 6.83, 16.54], [3.49, 5.72, 16.73], [2.84, 3.77, 17.34], [-6.51, 8.52, 17.49], [1.38, 2.27, 17.74], [-7.97, 7.02, 17.89], [1.77, 5.07, 18.5], [-6.03, 10.7, 18.69], [-5.39, 8.75, 19.34], [-6.44, 6.77, 19.48], [-9.09, 7.25, 19.72], [0.25, 5.27, 19.86], [0.89, 3.32, 20.51], [-6.91, 8.95, 20.7], [-7.59, 7.01, 21.27], [3.85, 5.03, 21.49], [1.33, 5.48, 21.79], [2.39, 3.49, 21.85], [-8.67, 8.35, 22.47], [-6.2, 7.16, 22.82], [-5.37, 12.01, 23.27], [-6.44, 10.02, 23.49], [1.35, 3.71, 23.89], [0.27, 1.73, 23.95], [0.94, 6.48, 24.37], [3.67, 5.45, 24.76], [-7.56, 10.24, 25.34], [-6.36, 8.34, 25.57], [-8.85, 8.71, 25.97], [-7.91, 6.76, 25.81], [2.16, 5.01, 26.59], [-0.35, 0.86, 6.64], [-0.12, 5.8, 7.58], [-1.18, 3.84, 7.56], [-3.9, 4.19, 7.78], [0.15, 9.06, 7.96], [1.02, 7.08, 8.63], [-1.63, 6.02, 8.82], [-2.38, 4.04, 9.26], [-1.28, 2.04, 9.47], [-3.78, 2.52, 9.8], [2.45, 7.31, 10.01], [-3.41, 5.34, 10.54], [-0.83, 4.21, 10.73], [-0.17, 2.32, 11.39], [3.99, 7.06, 11.54], [1.32, 7.52, 11.79], [-4.93, 5.52, 11.9], [-4.28, 3.59, 12.57], [-1.69, 2.49, 12.76], [2.85, 7.27, 13.37], [-1.3, 5.29, 13.52], [-3.8, 5.77, 13.78], [-2.76, 3.79, 13.92], [1.78, 8.58, 14.54], [-0.83, 0.73, 14.73], [-0.18, 5.52, 15.37], [-1.23, 3.54, 15.51], [-3.88, 4.02, 15.75], [0.26, 8.77, 15.89], [0.9, 6.83, 16.54], [-1.7, 5.72, 16.73], [-2.35, 3.77, 17.34], [-1.32, 1.78, 17.49], [1.38, 9.01, 17.74], [2.42, 7.02, 17.89], [-3.43, 5.07, 18.5], [-0.84, 3.96, 18.69], [-0.19, 2.02, 19.34], [3.95, 6.77, 19.48], [1.3, 7.25, 19.72], [-4.95, 5.27, 19.86], [-4.3, 3.32, 20.51], [-1.72, 2.21, 20.7], [2.83, 7.0, 21.28], [-1.33, 5.08, 21.51], [-3.85, 5.5, 21.72], [-2.79, 3.5, 21.82], [1.65, 8.3, 22.41], [4.32, 7.21, 22.75], [-0.21, 5.15, 23.31], [-1.19, 3.25, 23.4], [-3.84, 3.78, 23.74], [0.2, 8.51, 23.83], [-4.15, 6.55, 24.25], [-1.47, 5.17, 25.1], [-2.4, 3.29, 25.26], [-1.3, 1.57, 25.41], [1.36, 8.62, 25.44], [2.42, 6.8, 25.65], [-2.77, 3.44, 27.23], [-5.47, 3.71, 39.08], [-2.5, 9.0, 39.44], [-2.5, 9.01, 36.66], [-5.47, 3.71, 36.51], [-5.46, 3.72, 33.87], [-2.5, 9.02, 33.87], [-2.47, 9.06, 31.13], [-5.47, 3.79, 31.03], [-4.51, 3.69, 28.33], [-2.31, 9.33, 28.35], [-3.98, 11.41, 39.08], [-6.21, 9.97, 39.44], [-6.21, 9.97, 36.66], [-3.98, 11.41, 36.51], [-3.98, 11.43, 33.87], [-6.2, 9.98, 33.87], [-6.22, 9.95, 31.19], [-3.97, 11.44, 31.12], [-3.89, 11.58, 28.38], [-6.27, 10.09, 28.38], [2.69, 5.64, 39.08], [0.47, 4.19, 39.44], [0.47, 4.19, 36.66], [2.69, 5.64, 36.51], [2.7, 5.65, 33.87], [0.47, 4.21, 33.87], [0.4, 4.15, 31.17], [2.65, 5.6, 31.22], [2.46, 5.43, 28.61], [0.12, 4.19, 28.48], [-1.01, 6.6, 39.08], [-3.24, 5.15, 39.44], [-3.24, 5.15, 36.66], [-1.01, 6.6, 36.51], [-1.01, 6.61, 33.87], [-3.24, 5.17, 33.87], [-3.17, 5.02, 31.18], [-1.05, 6.62, 31.25], [-1.25, 6.53, 28.71], [-3.58, 6.13, 27.47], [-4.72, 7.56, 39.08], [-6.95, 6.12, 39.44], [-6.95, 6.12, 36.66], [-4.72, 7.56, 36.51], [-4.72, 7.58, 33.87], [-6.95, 6.13, 33.87], [-6.96, 6.24, 31.18], [-4.68, 7.58, 31.09], [-4.95, 8.26, 27.14], [-6.97, 6.59, 28.35], [-8.43, 8.52, 39.08], [-0.27, 0.34, 39.44], [-0.27, 0.34, 36.66], [-8.43, 8.52, 36.51], [-8.43, 8.54, 33.87], [-0.27, 0.36, 33.87], [-0.3, 0.31, 31.11], [-8.47, 8.54, 31.14], [-8.78, 8.71, 28.45], [4.76, 6.95, 28.3], [-1.76, 2.75, 39.08], [1.21, 8.04, 39.44], [1.21, 8.04, 36.66], [-1.76, 2.75, 36.51], [-1.75, 2.76, 33.87], [1.21, 8.06, 33.87], [1.16, 8.1, 31.06], [-1.76, 2.65, 31.29], [-1.83, 2.48, 28.72], [1.08, 7.7, 28.28]], "relaxed_positions_A": [[-0.34, 7.59, 6.64], [-5.31, 5.8, 7.58], [-1.17, 10.57, 7.56], [-3.9, 10.93, 7.78], [-5.04, 9.06, 7.96], [-4.18, 7.08, 8.63], [-6.83, 6.02, 8.82], [-2.38, 10.78, 9.26], [-1.28, 8.78, 9.47], [-3.78, 9.25, 9.8], [-2.75, 7.31, 10.01], [-3.41, 12.08, 10.54], [-6.02, 4.21, 10.73], [-0.17, 9.06, 11.39], [-1.21, 7.06, 11.54], [-3.87, 7.52, 11.79], [-4.92, 12.26, 11.9], [-4.28, 10.33, 12.57], [-1.69, 9.22, 12.76], [-2.34, 7.27, 13.37], [-6.5, 5.29, 13.52], [-3.8, 12.51, 13.78], [-2.76, 10.53, 13.92], [-3.41, 8.58, 14.54], [-0.83, 7.47, 14.73], [-5.37, 5.52, 15.37], [-1.23, 10.28, 15.51], [-3.88, 10.75, 15.75], [-4.93, 8.77, 15.89], [-4.29, 6.83, 16.54], [-6.9, 5.72, 16.73], [-2.35, 10.5, 17.34], [-1.32, 8.52, 17.49], [-3.81, 9.01, 17.74], [-2.78, 7.02, 17.89], [-3.43, 11.81, 18.5], [-6.03, 3.96, 18.69], [-0.19, 8.75, 19.34], [-1.25, 6.77, 19.48], [-3.89, 7.25, 19.72], [-4.95, 12.01, 19.86], [-4.3, 10.06, 20.51], [-1.71, 8.95, 20.7], [-2.41, 7.01, 21.32], [-6.51, 5.04, 21.44], [-3.81, 12.24, 21.69], [-2.78, 10.28, 21.84], [-3.53, 8.35, 22.39], [-1.26, 7.07, 23.1], [-5.4, 5.24, 23.31], [-1.26, 10.06, 23.4], [-3.85, 10.52, 23.71], [-5.0, 8.52, 23.81], [-9.34, 6.58, 24.39], [-6.63, 5.38, 24.98], [-2.44, 10.29, 25.3], [-1.27, 8.53, 25.42], [-3.81, 8.7, 25.53], [-2.47, 6.94, 25.24], [-3.56, 11.61, 26.36], [-5.54, 7.59, 6.64], [-5.31, 12.54, 7.58], [-6.37, 10.57, 7.56], [1.3, 4.19, 7.78], [0.15, 2.32, 7.96], [-9.37, 7.08, 8.63], [3.56, 6.02, 8.82], [2.81, 4.04, 9.26], [-6.47, 8.78, 9.47], [1.41, 2.52, 9.8], [-7.94, 7.31, 10.01], [1.79, 5.34, 10.54], [-6.02, 10.95, 10.73], [-5.36, 9.06, 11.39], [-6.4, 7.06, 11.54], [-9.06, 7.52, 11.79], [0.27, 5.52, 11.9], [0.92, 3.59, 12.57], [-6.88, 9.22, 12.76], [-7.53, 7.27, 13.37], [3.89, 5.29, 13.52], [1.4, 5.77, 13.78], [2.43, 3.79, 13.92], [-8.61, 8.58, 14.54], [-6.02, 7.47, 14.73], [-5.37, 12.26, 15.37], [-6.43, 10.28, 15.51], [1.31, 4.02, 15.75], [0.26, 2.03, 15.89], [-9.48, 6.83, 16.54], [3.49, 5.72, 16.73], [2.84, 3.77, 17.34], [-6.51, 8.52, 17.49], [1.38, 2.27, 17.74], [-7.97, 7.02, 17.89], [1.77, 5.07, 18.5], [-6.03, 10.7, 18.69], [-5.39, 8.75, 19.34], [-6.44, 6.77, 19.48], [-9.09, 7.25, 19.72], [0.25, 5.27, 19.86], [0.89, 3.32, 20.51], [-6.91, 8.95, 20.7], [-7.58, 7.02, 21.31], [3.87, 5.02, 21.47], [1.35, 5.49, 21.75], [2.4, 3.51, 21.88], [-8.66, 8.35, 22.45], [-6.18, 7.16, 22.8], [-5.35, 12.02, 23.3], [-6.45, 10.02, 23.47], [1.35, 3.73, 23.85], [0.29, 1.74, 23.97], [0.92, 6.48, 24.38], [3.63, 5.46, 24.71], [-7.56, 10.25, 25.35], [-6.37, 8.35, 25.56], [-8.87, 8.72, 25.81], [-7.95, 6.78, 25.87], [2.15, 4.99, 26.56], [-0.35, 0.86, 6.64], [-0.12, 5.8, 7.58], [-1.18, 3.84, 7.56], [-3.9, 4.19, 7.78], [0.15, 9.06, 7.96], [1.02, 7.08, 8.63], [-1.63, 6.02, 8.82], [-2.38, 4.04, 9.26], [-1.28, 2.04, 9.47], [-3.78, 2.52, 9.8], [2.45, 7.31, 10.01], [-3.41, 5.34, 10.54], [-0.83, 4.21, 10.73], [-0.17, 2.32, 11.39], [3.99, 7.06, 11.54], [1.32, 7.52, 11.79], [-4.93, 5.52, 11.9], [-4.28, 3.59, 12.57], [-1.69, 2.49, 12.76], [2.85, 7.27, 13.37], [-1.3, 5.29, 13.52], [-3.8, 5.77, 13.78], [-2.76, 3.79, 13.92], [1.78, 8.58, 14.54], [-0.83, 0.73, 14.73], [-0.18, 5.52, 15.37], [-1.23, 3.54, 15.51], [-3.88, 4.02, 15.75], [0.26, 8.77, 15.89], [0.9, 6.83, 16.54], [-1.7, 5.72, 16.73], [-2.35, 3.77, 17.34], [-1.32, 1.78, 17.49], [1.38, 9.01, 17.74], [2.42, 7.02, 17.89], [-3.43, 5.07, 18.5], [-0.84, 3.96, 18.69], [-0.19, 2.02, 19.34], [3.95, 6.77, 19.48], [1.3, 7.25, 19.72], [-4.95, 5.27, 19.86], [-4.3, 3.32, 20.51], [-1.72, 2.21, 20.7], [2.84, 7.0, 21.33], [-1.32, 5.07, 21.48], [-3.83, 5.5, 21.69], [-2.79, 3.51, 21.86], [1.66, 8.3, 22.4], [4.33, 7.21, 22.71], [-0.21, 5.16, 23.34], [-1.2, 3.24, 23.38], [-3.86, 3.77, 23.73], [0.18, 8.51, 23.85], [-4.14, 6.55, 24.25], [-1.51, 5.18, 25.05], [-2.4, 3.28, 25.28], [-1.3, 1.57, 25.39], [1.37, 8.62, 25.44], [2.43, 6.81, 25.68], [-2.77, 3.43, 27.22], [-5.47, 3.64, 39.1], [-2.5, 8.93, 39.46], [-2.5, 8.93, 36.68], [-5.47, 3.64, 36.54], [-5.47, 3.65, 33.89], [-2.5, 8.95, 33.89], [-2.53, 9.08, 31.06], [-5.47, 3.71, 31.08], [-4.53, 3.73, 28.36], [-2.35, 9.35, 28.31], [-3.99, 11.34, 39.1], [-6.21, 9.89, 39.46], [-6.21, 9.89, 36.68], [-3.99, 11.34, 36.54], [-3.98, 11.35, 33.89], [-6.21, 9.91, 33.89], [-6.14, 9.84, 31.14], [-3.98, 11.41, 31.13], [-3.91, 11.65, 28.36], [-6.33, 10.09, 28.36], [2.69, 5.56, 39.1], [0.46, 4.12, 39.46], [0.46, 4.12, 36.68], [2.69, 5.56, 36.54], [2.69, 5.58, 33.89], [0.47, 4.13, 33.89], [0.37, 4.11, 31.18], [2.66, 5.53, 31.22], [2.46, 5.5, 28.57], [0.19, 4.07, 28.5], [-1.02, 6.53, 39.1], [-3.25, 5.08, 39.46], [-3.24, 5.08, 36.68], [-1.02, 6.53, 36.54], [-1.02, 6.54, 33.89], [-3.24, 5.1, 33.89], [-3.18, 4.95, 31.21], [-1.07, 6.57, 31.26], [-1.24, 6.33, 28.72], [-3.58, 6.12, 27.47], [-4.73, 7.49, 39.1], [-6.96, 6.04, 39.46], [-6.95, 6.04, 36.68], [-4.73, 7.49, 36.54], [-4.73, 7.5, 33.89], [-6.95, 6.06, 33.89], [-6.98, 6.19, 31.05], [-4.66, 7.5, 31.13], [-5.0, 8.25, 27.16], [-6.8, 6.43, 28.34], [-8.44, 8.45, 39.1], [-0.28, 0.27, 39.46], [-0.28, 0.27, 36.68], [-8.44, 8.45, 36.54], [-8.44, 8.47, 33.89], [-0.28, 0.28, 33.89], [-0.27, 0.23, 31.03], [-8.47, 8.52, 31.18], [-8.69, 8.51, 28.5], [4.74, 6.95, 28.26], [-1.76, 2.68, 39.1], [1.21, 7.97, 39.46], [1.21, 7.97, 36.68], [-1.76, 2.68, 36.54], [-1.76, 2.69, 33.89], [1.21, 7.98, 33.89], [1.14, 7.99, 31.02], [-1.76, 2.56, 31.3], [-1.85, 2.44, 28.71], [0.96, 7.72, 28.29]], "largest_force_eV_per_A": 0.038}, "notes_on_the_results": {"warnings": ["HfZrO₄'s bare levels, and so the dipole, are those of its partly filled plane, and may be far from a real surface's. So may the line-up, where the crystals hardly bond.", "The Fermi level has reached r²SCAN's own conduction band, whose carriers hold it back, so the barriers are less sure. The edges are read just behind the relaxed atoms.", "The joined cell has rearranged, moving an atom of O in HfZrO₄ by 1.7 Å and an atom of Sc in ScSe by 1.5 Å, and another search could end elsewhere.", "The crystals have begun to react or mix, and the values include that. These atoms have lost at least half of their shortest bonds to their own crystal, and are bonded to the other: 1 O of HfZrO₄ (from Hf to Sc)."]}, "run_times": ["structure search with the learned potential PET-MAD and D3 (250 atoms): 793 s on 16 vCPUs (AMD EPYC).", "r²SCAN+rVV10 potentials and edges of a bulk crystal in our DFT code (12 atoms): 6 s on 16 vCPUs (AMD EPYC).", "HSE06 band edges of a bulk crystal in our DFT code (12 atoms): 9 s on 16 vCPUs (AMD EPYC).", "r²SCAN+rVV10 relaxation of a slab in our DFT code, 5 runs (70 to 250 atoms): 121 to 1,998 s each on 16 vCPUs (AMD EPYC, Intel Xeon).", "r²SCAN+rVV10 single point of a slab in our DFT code, 2 runs (250 atoms): 488 to 590 s each on 60 vCPUs (Intel Xeon).", "r²SCAN+rVV10 single point of a slab in our DFT code, 3 runs (70 to 180 atoms): 110 to 496 s each on 16 vCPUs (AMD EPYC, Intel Xeon)."]}